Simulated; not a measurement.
{"formula": "CaMnCuAs2", "space_group": "I-4m2", "property": "magnetic ground state among collinear orders", "method": {"name": "r²SCAN", "program": "dft", "known_error": "On metals of V to Ni other than oxides and halides in our tests, it told rightly whether a magnet has a net moment or is an antiferromagnet in 82 of 96, made strong magnets' net moments 14% too large on average, and gave moments to 13 of 22 that have no magnetic order. Its competing phases and elements may have used any of our builds. Put on one zero, their energies agreed within 0.13 meV per atom in nine of ten, but about one magnetic run in fifty ended in another state."}, "notes": ["The moments are spins alone, and a site's is that within a sphere whose radius is about 0.4 of its atom's shortest bond.", "The polarisation is averaged over about 0.1 eV.", "r²SCAN can give a metal moments that are too large, or that the real one lacks, and can choose the wrong order."], "caution": "Some of these results are doubtful; see the notes after them.", "values": {"magnetic_order": "ferromagnetic", "kind_of_order_is_decided_in_this_method": true, "net_moment_μB_per_formula_unit": 4.0, "magnetisation_T": 0.49, "site_moments_μB": {"Ca": 0.05, "Mn": 3.77, "As": -0.07}, "spin_polarisation_at_fermi_level_percent": 100, "whole_band_gap_of_the_insulating_spin_eV": 0.35, "list_of_orders": [{"order": "parallel spins", "energy_meV_per_magnetic_atom": 0}, {"order": "spins opposed in 1/4 of the Mn–Mn pairs at 3.97 Å and 1/4 at 6.71 Å", "energy_meV_per_magnetic_atom": 58}, {"order": "spins opposed in half of the Mn–Mn pairs at 3.97 Å and half at 6.71 Å", "energy_meV_per_magnetic_atom": 75}, {"order": "spins opposed in all of the Mn–Mn pairs at 3.97 Å and half at 6.71 Å", "energy_meV_per_magnetic_atom": 100}]}, "structure": {"cell": {"a": 3.969, "c": 12.193}, "sites": [["Ca", "2a", 0, 0, 0], ["Mn", "2c", 0, 0.5, 0.25], ["Cu", "2d", 0, 0.5, 0.75], ["As", "4e", 0, 0, 0.3723]], "relaxed_in": "r²SCAN", "starting_structure": "a guess, made by putting other elements into a known structure and scaling its cell"}, "ground_state": {"method": "r²SCAN", "program": "dft", "energy_above_hull_meV_per_atom": 62}, "notes_on_the_results": {"notes": ["By their coarse meshes of k-points, the list's energies can be several meV off.", "This is the lowest state found from five collinear starts. The list's distances and energies, per Mn, are from rougher runs with fewer k-points, on the structure relaxed from parallel spins. With the two compared states relaxed and with the full k-points, the best other state of short period (spins opposed in half of the pairs at 3.97 Å and half at 6.71 Å) lies 71 meV per Mn higher. An order that turns over less often, as with two layers up and two down, or unevenly, as with one spin in four, lies closer to parallel spins, at +58 meV per Mn in the rougher runs, but isn't counted as the best other state. The list leaves out further states, from +105 up.", "It is a half-metal, with its gap in the minority spin."]}}